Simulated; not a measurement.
{"formula": "Cd2SnAs4", "space_group": "Pnma", "property": "Bader charges", "method": {"name": "r²SCAN+rVV10, with Bader's analysis of the density", "program": "our DFT code", "known_error": "In our tests on over 100 crystals, our DFT code's and VASP's mean charges of an element differed by 0.01 e in the median, and by about 0.3 e at most, in perchlorates, where our DFT code's match a calculation with all the electrons."}, "notes": ["Sites are numbered by element in the order of the structure's list, and are given only where an element's atoms differ by 0.05 e or more.", "A Bader charge is not an oxidation state: in a salt it's usually smaller, and in an alloy it also counts how the atoms share the space.", "Our own script averages the atoms' charges, and gives any maximum of the density on a bond between two like atoms of a non-metal or metalloid to those atoms.", "The values leave out spin–orbit coupling."], "caution": "The crystal's structure or ground state is in some doubt; see the notes after the results.", "values": {"mean_charges_e": {"Cd": 0.57, "Sn": 0.75, "As": -0.47}, "charges_of_unlike_sites_e": {"As1": -0.75, "As2": -0.18, "As3": -0.48}, "mean_basin_volumes_Å3": {"Cd": 22.1, "Sn": 24.7, "As": 27.9}}, "structure": {"cell": {"a": 7.297, "b": 7.704, "c": 12.842}, "sites": [["Cd", "8d", 0.086, 0.0305, 0.1279], ["Sn", "4c", 0.4211, 0.25, 0.9152], ["As", "4c", 0.0731, 0.25, 0.961], ["As", "4c", 0.1136, 0.25, 0.4092], ["As", "8d", 0.0575, 0.523, 0.681]], "relaxed_in": "r²SCAN+rVV10", "starting_structure": "a guess, made by putting other elements into another crystal's structure, and relaxing or resizing it with learned potentials"}, "ground_state": {"method": "r²SCAN+rVV10", "program": "our DFT code", "energy_above_hull_meV_per_atom": 15, "magnetic_order": "none"}, "notes_on_the_results": {"notes": ["The remaining notes are on the crystal's structure and ground state.", "In r²SCAN+rVV10, a gap as narrow as this crystal's is often half the real one, or less."]}, "run_times": {"this_property": ["Our DFT code, r²SCAN+rVV10 single point with Bader charges (28 atoms, 75 k-points): 33 s on 16 vCPUs (AMD EPYC)."]}}